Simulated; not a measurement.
{"series": "Single impacts of N at 25 eV on a rearranged form of bare β-Si₃N₄(0001), along the normal", "what_changes": "the aim", "about": "These values are gathered from the members' own records, and the series may have further members that aren't given here. A pair of members is compared in the methods that have both. The methods disagree on it if two put it in opposite orders, each by more than any stated margin, and it's otherwise too close to tell if one is within that margin. Signs are counted likewise. A percentage is null where the mean size is within the margin. Agreement between methods doesn't show that they're right.", "quantities": [{"quantity": "the share of its energy that the projectile takes away, in %", "methods_and_checks": ["Each value is from one trajectory of a neutral atom into a slab at rest, by Born–Oppenheimer dynamics in VASP in the functional that is named. It hasn't been checked against measurements. The periodic cells are small, which can change what leaves and the damage. Such cells were tested against much larger ones with Ar, on a learned potential. Where either cell lost an atom off its top, both lost as many in about 70%. The counts of broken bonds differed by 28% of their mean. Bonds are judged by distance."], "members": [{"member": "a point 0.1 Å from the highest Si atom", "note": "In r²SCAN: The N is reflected, and keeps 3.29 eV (13.2% of its energy). Nothing else leaves within 248 fs. No bond is left broken or new.", "r²SCAN": 13.2}, {"member": "point 1 of an evenly scattered sequence", "note": "In r²SCAN: The N stays, and once relaxed lies 1.0 Å above the host's top, bonded to 1 Si and 1 N (1.17 to 2.01 Å). Nothing leaves within 237 fs. Once relaxed, atoms of the slab that have moved by over 1 Å: 1 N (it began 0.5 Å beneath the host's top). The furthest move is 1.53 Å. Bonds between its remaining atoms that are broken: 3 Si–N. New ones: 1 Si–Si (2.55 Å).", "r²SCAN": 0.0}]}, {"quantity": "the projectile's greatest depth beneath the host's highest atom, in Å", "methods_and_checks": ["Each value is from one trajectory of a neutral atom into a slab at rest, by Born–Oppenheimer dynamics in VASP in the functional that is named. It hasn't been checked against measurements."], "members": [{"member": "a point 0.1 Å from the highest Si atom", "r²SCAN": -0.41}, {"member": "point 1 of an evenly scattered sequence", "r²SCAN": 0.94}]}, {"quantity": "the greatest kinetic energy of any of the slab's atoms, in eV", "methods_and_checks": ["Each value is from one trajectory of a neutral atom into a slab at rest, by Born–Oppenheimer dynamics in VASP in the functional that is named. It hasn't been checked against measurements."], "members": [{"member": "a point 0.1 Å from the highest Si atom", "r²SCAN": 16.57}, {"member": "point 1 of an evenly scattered sequence", "r²SCAN": 11.96}]}, {"quantity": "the potential energy at the step with the greatest force on the projectile, in eV", "methods_and_checks": ["Single points in VASP on structures from one r²SCAN trajectory for each member, counted from the slab at rest and the projectile far away. All the methods share those structures, and what an impact leaves is partly chance, so their agreement doesn't make a jump between members a trend. No such energy has been checked against a measurement."], "members": [{"member": "a point 0.1 Å from the highest Si atom", "r²SCAN": 17.36, "r²SCAN+rVV10": 17.28, "PBEsol": 16.43, "RPBE": 17.5}, {"member": "point 1 of an evenly scattered sequence", "r²SCAN": 16.04, "r²SCAN+rVV10": 15.94, "PBEsol": 14.96, "RPBE": 16.19}], "agreement": {"margin": 0.2, "all methods": {"on_each_member's_sign": {"agree": 2, "disagree": 0}, "on_each_pair's_order": {"agree": 1, "disagree": 0}}, "r²SCAN+rVV10 against r²SCAN": {"on_each_member's_sign": {"agree": 2, "disagree": 0}, "on_each_pair's_order": {"agree": 1, "disagree": 0}, "mean_difference": -0.09, "mean_absolute_difference_as_percent_of_the_mean_size": 0.5, "mean_absolute_difference_in_changes_between_members_as_percent_of_their_mean_size": 1.5}, "PBEsol against r²SCAN": {"on_each_member's_sign": {"agree": 2, "disagree": 0}, "on_each_pair's_order": {"agree": 1, "disagree": 0}, "mean_difference": -1.0, "mean_absolute_difference_as_percent_of_the_mean_size": 6.0, "mean_absolute_difference_in_changes_between_members_as_percent_of_their_mean_size": 11.4}, "RPBE against r²SCAN": {"on_each_member's_sign": {"agree": 2, "disagree": 0}, "on_each_pair's_order": {"agree": 1, "disagree": 0}, "mean_difference": 0.145, "mean_absolute_difference_as_percent_of_the_mean_size": 0.9, "mean_absolute_difference_in_changes_between_members_as_percent_of_their_mean_size": 0.8}}}]}